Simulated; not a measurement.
{"property": "nucleation of a metal on a surface: a small cluster, flat against heaped", "metal": "Ru", "atoms": 4, "substrate": "Ti(0001)", "series": ["Ru clusters on Ti(0001), by the number of atoms", "Clusters of 4 atoms on Ti(0001), by the metal", "Clusters of 4 Ru atoms, by the substrate"], "slab": "The slab was cut from the bulk crystal, and its lowest 32 atoms are held. Its cell has 64 atoms.", "method": "Plane-wave PAW DFT, with a dipole correction, a 3×3 k-mesh and 0.15 eV of Gaussian smearing, from which the energies are extrapolated to none. PBEsol (cutoff 420 eV) chose the structures. r²SCAN+rVV10 (450 eV) and RPBE (420 eV) relaxed those again wherever they give a value, with no wider search. Each of these has its own lattice constant, with r²SCAN+rVV10's c/a. In the DFT code each final energy had a search for lower electronic states with collinear spins, which doesn't try every magnetic order. There is no spin–orbit, zero-point or thermal term, and no vibrations were calculated. The free atom is in each method's lowest state, which needn't be the real atom's.", "search": "The learned potentials PET-MAD-S v1.6.0 and PET-OMat-S v1.0.0 (with D3) relaxed 252 random, grown and altered starts, and any that split or came within 4.3 Å of its periodic image was dropped. PBEsol at 420 eV on a 2×2 k-mesh shifted off Γ began to relax 9 of their low structures, and went on with 4, of which 2 had the full settings. A potential also chose some of the relaxations' steps, but every structure here ends on DFT's own forces (at most 0.06 eV/Å, or 0.08 in the other relaxed methods).", "definitions": "A cluster is heaped if an atom sits on top of others, or stands over 1.2 Å above one and clearly further from the slab, so an upright one counts. Any other is called flat, and can be tilted, puckered or even three-dimensional. Either may be a saddle. One under which a bond of the slab has parted counts apart, as reacted. Reactions, alloying and defects weren't searched for. But for their difference, the energies are of the lower of flat and heaped, and a positive binding is a gain.", "known_errors": "This method missed our own marks against measurements. In r²SCAN+rVV10, dimers' binding on metals had a median error of 47% (0.09 eV; always guessing the measured median gives 34%), too strong in 6 of 14, with the right sign in 10 of 11 changes over 0.1 eV. Lone atoms' binding, nearly all on metals, had a median error of 26% (0.53 eV; always guessing the measured median gives 15%), too strong in 21 of 26, with the right sign in 48 of 62 changes over 0.1 eV. Whether the flat cluster of six is the lower gave the observed wetting in 50 of 59 pairs, and wrongly said 'wets' in 9 and 'does not wet' in 0, while guessing that metals alone are wetted gets 50. No nitride, silica or passivated face was among these. A search of twice the effort from another seed, on 25 random pairs of this sort, ended over 0.1 eV lower for 8 of 129 structures and as much higher for 1 (by at most 1.2 eV, or 11% of that one's binding against free atoms). It found 6 forms that the first hadn't, and missed 3. With a denser mesh (and a metal one layer thicker) or a wider sheet, the binding per atom of 12 clusters of four against free atoms moved by at most 0.09 eV (2%). Heaped less flat moved by at most 0.11 eV (10% of its mean size), but for one case whose new search missed the lowest heap, by 2.0 eV.", "doubts": ["Some of these results are doubtful; see the notes after them."], "energies_eV": {"binding per atom, against lone adatoms": {"PBEsol": -0.07, "r²SCAN+rVV10": 0.18, "RPBE": -0.05}, "binding of the last atom, against a lone adatom": {"PBEsol": -0.06, "r²SCAN+rVV10": 0.28, "RPBE": -0.03}, "energy per atom over the bulk metal": {"PBEsol": -0.13, "r²SCAN+rVV10": 0.04, "RPBE": -0.34}, "binding per atom, against free atoms": {"PBEsol": 7.89, "r²SCAN+rVV10": 6.63, "RPBE": 6.32}, "binding against two clusters, of 2 and 2 atoms": {"PBEsol": 0.03, "r²SCAN+rVV10": 0.28, "RPBE": 0.05}}, "agreement_on_the_sign": {"binding per atom, against lone adatoms": "the methods disagree"}, "forms_not_found": {"heaped": "Of the heaped structures that PBEsol followed, 1 became flat."}, "structures_in_PBEsol": {"surface_cell_ang": [[11.6, 0.0], [5.8, 10.05]], "flat": {"shape": "planar", "raised_atoms": 0, "distances_between_neighbours_ang": [2.87, 2.88, 2.97], "each_atom's_nearest_in_the_slab_ang": ["Ti 2.28, Ti 2.35, Ti 2.45", "Ti 2.34, Ti 2.35, Ti 2.35", "Ti 2.28, Ti 2.34, Ti 2.61", "Ti 2.31, Ti 2.35, Ti 2.36"], "heights_over_the_clean_slab's_highest_atom_but_H_ang": [1.59, 1.59, 1.57, 1.57], "largest_move_of_a_slab_atom_but_H_ang": 0.42, "atoms'_Hirshfeld_moments_muB": [0.0, 0.0, 0.0, 0.0], "moment_of_the_cell_muB": 11.3, "work_function_eV": 4.33, "binding_within_the_cluster_lifted_off_and_frozen_eV": 5.94, "binding_of_that_frozen_cluster_to_the_slab_eV": 25.64, "distance_to_its_periodic_image_ang": 5.7, "atoms_from_its_middle_ang": ["Ru 3.44 -1.42 0.01", "Ru 0.58 -1.67 0.01", "Ru -1.79 0.12 -0.01", "Ru -2.22 2.97 -0.01"], "nearest_slab_atoms_ang": ["Ti -0.94 -1.15 -1.70", "Ti 4.92 -1.05 -1.68", "Ti -0.89 3.95 -1.62", "Ti -2.43 1.48 -1.81", "Ti 0.57 -3.50 -1.46", "Ti 1.96 -0.98 -1.76", "Ti -3.76 3.96 -1.49", "Ti 3.40 -3.45 -1.36", "Ti -3.72 -1.02 -1.34", "Ti 0.28 1.33 -1.27", "Ti 3.49 1.28 -1.38"]}}, "lone_adatom": {"binding_against_the_free_atom_eV": {"PBEsol": 7.96, "r²SCAN+rVV10": 6.46, "RPBE": 6.37}, "in_PBEsol": {"each_atom's_nearest_in_the_slab_ang": ["Ti 2.32, Ti 2.32, Ti 2.32"], "heights_over_the_clean_slab's_highest_atom_but_H_ang": [1.54], "largest_move_of_a_slab_atom_but_H_ang": 0.17, "atoms'_Hirshfeld_moments_muB": [0.0], "moment_of_the_cell_muB": 13.4, "work_function_eV": 4.41}}, "free_atom's_unpaired_electrons": {"PBEsol": 4.0, "r²SCAN+rVV10": 4.0, "RPBE": 4.0}, "bulk_metal_cohesive_energy_eV": {"PBEsol": 7.77, "r²SCAN+rVV10": 6.67, "RPBE": 5.98}, "clean_slab_in_PBEsol": {"work_function_eV": 4.47}, "other_runs": "Those of the lone adatom, the clean slab and the other references are in this pair's record of two atoms, and each smaller cluster's in its own.", "notes_on_the_results": {"doubts": ["Under the lone adatom, the slab's own moment changed by -4 μB in PBEsol.", "Under the flat cluster of 3, the slab's own moment changed by -5 μB in PBEsol.", "The program questioned the state or energy of the lone adatom in PBEsol (unconfirmed_state), the flat cluster of 3 in PBEsol (unconfirmed_state), the flat cluster in PBEsol (unconfirmed_state) and the clean slab in PBEsol (unconfirmed_state).", "The clean slab is magnetic in PBEsol, r²SCAN+rVV10 and RPBE, which may be an artefact, and the energies there include whatever of that magnetism the metal quenches."]}, "run_times": ["search for a cluster's structures on the learned potential PET-MAD-S v1.6.0 (68 atoms): 818 s on 8 vCPUs (AMD EPYC).", "search for a cluster's structures on the learned potential PET-OMat-S v1.0.0 (68 atoms): 640 s on 8 vCPUs (AMD EPYC).", "PBEsol points of a first look at a cluster (first steps chosen on PET-MAD-S v1.6.0, corrected to them), in the DFT code, 5 runs (68 atoms): 383 to 610 s each on 8 vCPUs (AMD EPYC, Intel Xeon).", "PBEsol points of a first look at a cluster (first steps chosen on PET-OMat-S v1.0.0, corrected to them), in the DFT code, 4 runs (68 atoms): 354 to 515 s each on 8 vCPUs (AMD EPYC, Intel Xeon).", "PBEsol points that relax a cluster (first steps chosen on PET-MAD-S v1.6.0, corrected to them), in the DFT code, 3 runs (68 atoms): 165 to 410 s each on 8 vCPUs (AMD EPYC).", "PBEsol points that relax a cluster (first steps chosen on PET-OMat-S v1.0.0, corrected to them), in the DFT code (68 atoms): 197 s on 8 vCPUs (AMD EPYC).", "PBEsol points that relax a cluster, with the search for lower states (first steps chosen on PET-MAD-S v1.6.0, corrected to them), in the DFT code, 2 runs (68 atoms): 2,500 to 2,781 s each on 16 vCPUs (AMD EPYC).", "r²SCAN+rVV10 points that relax a cluster, with the search for lower states (first steps chosen on PET-MAD-S v1.6.0, corrected to them), in the DFT code (68 atoms): 1,023 s on 16 vCPUs (Intel Xeon).", "RPBE points that relax a cluster, with the search for lower states (first steps chosen on PET-MAD-S v1.6.0, corrected to them), in the DFT code (68 atoms): 1,169 s on 16 vCPUs (AMD EPYC).", "PBEsol single points of a cluster lifted off its slab, with the search for lower states, in the DFT code (4 atoms): 124 s on 8 vCPUs (AMD EPYC)."]}